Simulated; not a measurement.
{"material": "amorphous Si₆₄Mg₂₆Sc₁₀ oxynitride with 14% N", "family": "silicate, aluminate and oxynitride glasses", "design": {"Al": 0, "Mg": 26, "Sr": 0, "La": 0, "Y": 0, "Sc": 10, "Ta": 0, "Ti": 0, "nitrogen": 14}, "nominal_atomic_percent": {"Si": 24.81, "Mg": 10.08, "Sc": 3.88, "O": 52.66, "N": 8.57}, "method": "One small cell of this glass, which a learned potential quenched from the melt. r²SCAN in the DFT code relaxed the atoms without spin, in a cell whose volume the potential had set, and HSE06 was run on the result. A gap lies between a cell's highest filled and lowest empty levels at Γ, so tail and defect states count. The formation energy is from the elements' crystals and O₂ and N₂ molecules, with no correction. The quench is many orders of magnitude faster than any real melt's, and the glass has no hydrogen or pores, so a deposited film may be denser or lighter. This composition may crystallise, unmix or lose nitrogen when it is really melted.", "check_against_measurements": "None of these values has been checked against measurements.", "atoms_in_the_cell": {"Mg": 8, "N": 7, "O": 42, "Sc": 3, "Si": 20}, "shows_crystalline_order": false, "formation_energy_ev_per_atom": -2.699, "r2scan_gap_ev": 3.724, "hse06_gap_ev": 4.838, "relaxation": {"converged": true, "steps": 6, "energy_change_ev": -0.088, "largest_force_left_ev_per_angstrom": 0.04}, "structure_from_the_learned_potential": {"cubic_cell_side_angstrom": 10.105, "positions_angstrom": {"Mg": [[8.76, 7.966, 5.99], [6.742, 4.441, 1.869], [2.943, 2.515, 7.957], [5.345, 3.329, 5.978], [3.206, 8.388, 7.951], [0.822, 9.548, 3.538], [5.212, 0.615, 7.072], [3.979, 5.763, 3.838]], "N": [[10.068, 5.269, 5.049], [7.008, 9.023, 6.044], [5.699, 2.73, 2.081], [7.013, 1.693, 6.399], [7.335, 0.365, 1.482], [3.404, 1.663, 3.344], [5.16, 8.682, 9.237]], "O": [[9.581, 2.784, 5.891], [4.667, 3.951, 4.313], [5.842, 5.935, 2.735], [7.236, 8.209, 2.91], [8.134, 4.14, 0.484], [10.068, 9.696, 1.725], [2.647, 9.194, 9.849], [5.378, 9.917, 3.374], [5.275, 7.313, 4.718], [2.645, 6.389, 0.917], [2.316, 6.359, 4.827], [6.624, 2.121, 9.716], [1.829, 3.129, 4.902], [1.63, 0.476, 5.071], [8.376, 4.674, 3.038], [5.88, 6.961, 7.254], [9.39, 10.085, 6.266], [5.159, 5.864, 9.409], [1.301, 4.451, 7.171], [2.712, 9.224, 2.603], [8.355, 3.337, 8.134], [1.485, 8.728, 7.069], [4.355, 4.081, 7.467], [7.441, 7.09, 9.422], [9.461, 7.19, 7.669], [1.04, 4.2, 1.071], [7.511, 4.194, 5.679], [0.631, 6.623, 2.608], [0.209, 7.983, 4.718], [9.166, 1.667, 0.053], [4.59, 0.518, 1.092], [4.33, 9.037, 6.476], [3.12, 4.201, 9.611], [7.746, 6.547, 4.721], [8.933, 9.249, 9.505], [4.135, 1.036, 8.71], [3.415, 4.281, 2.222], [3.873, 1.822, 6.066], [7.966, 0.412, 4.093], [1.411, 1.336, 7.486], [9.981, 6.969, 0.133], [2.982, 6.426, 7.986]], "Sc": [[1.558, 8.009, 1.048], [9.635, 5.298, 1.373], [1.262, 6.508, 6.922]], "Si": [[2.519, 4.788, 0.931], [6.128, 1.518, 1.048], [0.83, 6.566, 4.192], [5.903, 7.24, 8.892], [3.938, 5.194, 8.546], [2.714, 1.758, 4.928], [8.126, 2.94, 6.599], [4.331, 3.105, 2.967], [6.983, 9.804, 3.002], [7.814, 0.335, 5.745], [3.934, 0.179, 2.686], [8.421, 5.055, 4.597], [4.131, 9.879, 9.725], [5.61, 8.128, 6.145], [8.947, 7.638, 9.164], [0.936, 0.097, 6.621], [8.132, 2.825, 9.647], [6.526, 7.006, 3.688], [8.925, 0.166, 0.699], [0.705, 3.859, 5.811]]}}, "structure_relaxed_by_dft": {"cubic_cell_side_angstrom": 10.105, "positions_angstrom": {"Mg": [[8.761, 7.948, 5.985], [6.759, 4.425, 1.885], [2.928, 2.493, 7.966], [5.314, 3.314, 5.984], [3.208, 8.41, 7.919], [0.792, 9.552, 3.541], [5.199, 0.595, 7.09], [3.987, 5.778, 3.86]], "N": [[10.07, 5.271, 5.055], [7.016, 9.013, 6.058], [5.684, 2.738, 2.074], [7.012, 1.691, 6.401], [7.339, 0.371, 1.474], [3.412, 1.67, 3.348], [5.155, 8.69, 9.174]], "O": [[9.584, 2.789, 5.912], [4.673, 3.956, 4.315], [5.856, 5.943, 2.713], [7.258, 8.217, 2.927], [8.153, 4.123, 0.5], [10.057, 9.692, 1.721], [2.655, 9.183, 9.853], [5.384, 9.92, 3.352], [5.282, 7.306, 4.706], [2.686, 6.417, 0.921], [2.309, 6.363, 4.818], [6.622, 2.116, 9.729], [1.836, 3.13, 4.91], [1.619, 0.48, 5.065], [8.373, 4.656, 3.052], [5.853, 6.954, 7.247], [9.392, 10.089, 6.268], [5.156, 5.865, 9.403], [1.311, 4.456, 7.166], [2.72, 9.227, 2.607], [8.349, 3.347, 8.147], [1.476, 8.741, 7.061], [4.342, 4.08, 7.465], [7.443, 7.082, 9.423], [9.452, 7.191, 7.668], [1.052, 4.221, 1.081], [7.507, 4.201, 5.7], [0.638, 6.61, 2.601], [0.193, 7.97, 4.707], [9.166, 1.652, 0.03], [4.59, 0.524, 1.084], [4.336, 9.041, 6.444], [3.119, 4.223, 9.62], [7.741, 6.534, 4.721], [8.921, 9.234, 9.502], [4.115, 1.02, 8.704], [3.414, 4.308, 2.241], [3.861, 1.812, 6.066], [7.964, 0.431, 4.092], [1.396, 1.343, 7.501], [9.996, 6.958, 0.12], [2.975, 6.43, 7.983]], "Sc": [[1.593, 8.025, 1.036], [9.645, 5.304, 1.384], [1.253, 6.491, 6.952]], "Si": [[2.536, 4.814, 0.94], [6.118, 1.517, 1.053], [0.831, 6.562, 4.189], [5.906, 7.241, 8.887], [3.94, 5.195, 8.544], [2.705, 1.751, 4.925], [8.124, 2.939, 6.608], [4.326, 3.116, 2.969], [6.996, 9.812, 2.999], [7.814, 0.328, 5.749], [3.933, 0.186, 2.681], [8.422, 5.05, 4.606], [4.138, 9.863, 9.719], [5.611, 8.127, 6.137], [8.949, 7.629, 9.165], [0.936, 0.112, 6.632], [8.125, 2.816, 9.655], [6.533, 6.999, 3.683], [8.926, 0.159, 0.686], [0.71, 3.858, 5.81]]}}, "run_times": ["a learned potential's quench at 7 K/ps in LAMMPS, 4 melts to a run, 4 runs (400 to 402 atoms): 4,708 to 4,793 s each on 4 vCPUs (AMD EPYC).", "a learned potential's quench of 6 small cells in LAMMPS (80 atoms): 289 s on 4 vCPUs (AMD EPYC).", "r²SCAN relaxation, 6 runs (80 atoms): 16 to 128 s each on 16 vCPUs (AMD EPYC).", "r²SCAN single point, 6 runs (80 atoms): 7 to 19 s each on 16 vCPUs (AMD EPYC).", "HSE06 single point, 6 runs (80 atoms): 12 to 20 s each on 16 vCPUs (AMD EPYC)."]}